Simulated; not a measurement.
{"formula": "YMnGa6", "space_group": "P4/mmm", "property": "orbital make-up of the electronic states", "method": {"name": "r²SCAN, with Löwdin's projections of the states", "program": "our DFT code", "known_error": "In our tests on 61 crystals, our DFT code and VASP agreed within 0.05 eV on a centre and 1 point on a share nine times in ten, but another choice of orbitals often changes a share by 10 to 60% of itself, and typically moves a centre by 0.1 eV, or by 0.3 for an early metal's d and 0.7 for a metal's p."}, "notes": ["Our DFT code projects the states on free atoms' orbitals, made orthogonal by Löwdin's method, and our own script averages over energy, so counts and shares are approximate.", "A shell's centre is the mean energy of the middle 80% of its filled states, over all its element's atoms, and its marks are the means around their 10% and 90% points. Its count includes its share of the bonds, so a formally empty shell has one too.", "Energies are from the Fermi level, and states are counted down to −12 eV, or −17 for Y 4d, Ga 4s and Ga 4p. A shell may have gaps between its marks, so its centre is a mean and needn't be a level. Weight in a distant band can pull a mark far out, and the centre too.", "Densities of states are of both spins, and are converged to about 5%, except beside narrow peaks and in dips. Those at the Fermi level are averaged over about 0.1 eV, so beside a steep edge they take in its tail.", "The rest of the states lies in shells that aren't named, such as most elements' outer s, or in no orbital, as between the atoms. Most metals' empty p shells aren't projected on, so their neighbours' counts and shares take in part of that weight.", "The d shell of Y is wide enough to take in part of the neighbours' states, so its weight in the filled states and at the Fermi level can be too high.", "The remaining notes are on the crystal's structure and ground state.", "r²SCAN can give a metal moments that are too large, or that the real one lacks, and can choose the wrong order."], "values": {"filled_shells": {"Y 4d": {"electrons_per_atom": 2.0, "centre_eV": -2.81, "lower_mark_eV": -7.8, "upper_mark_eV": -0.6}, "Mn 3d": {"electrons_per_atom": 5.7, "centre_eV": -2.84, "lower_mark_eV": -4.3, "upper_mark_eV": -1.1}, "Ga 4s": {"electrons_per_atom": 1.0, "centre_eV": -6.9, "lower_mark_eV": -10.5, "upper_mark_eV": -2.5}, "Ga 4p": {"electrons_per_atom": 2.2, "centre_eV": -3.86, "lower_mark_eV": -8.8, "upper_mark_eV": -1.0}}, "states_at_the_fermi_level_per_eV_per_atom": 0.21, "mean_states_per_eV_per_atom_in_ranges_from_the_fermi_level": {"−1.5 to 0 eV": 0.33, "−0.3 to 0 eV": 0.24, "0 to 0.3 eV": 0.21, "0 to 1.5 eV": 0.47}, "shares_at_the_fermi_level_percent": {"Ga 4p": 49, "Mn 3d": 22, "Y 4d": 15, "Ga 4s": 11, "the rest": 4}, "states_at_the_fermi_level_per_eV_per_atom_of_its_element": {"Y 4d": 0.25, "Mn 3d": 0.38, "Ga 4s": 0.03, "Ga 4p": 0.14}}, "structure": {"cell": {"a": 4.028, "c": 8.9}, "sites": [["Y", "1a", 0, 0, 0], ["Mn", "1b", 0, 0, 0.5], ["Ga", "2h", 0.5, 0.5, 0.136], ["Ga", "4i", 0, 0.5, 0.3183]], "relaxed_in": "r²SCAN", "starting_structure": "a guess, made by putting other elements into a known structure and scaling its cell"}, "ground_state": {"method": "r²SCAN", "program": "our DFT code", "energy_above_hull_meV_per_atom": 57, "magnetic_order": "antiferromagnetic"}, "notes_on_the_results": {"notes": ["Within 1.5 eV of the Fermi level the density of states, per eV and atom and averaged over about 0.1 eV, is highest (0.71) at +1.15 eV. Within 1.5 eV of the Fermi level it is lowest (0.19) at +0.10 eV."]}, "run_times": {"this_property": ["Our DFT code, r²SCAN single point with density of states (32 atoms, 243 k-points, 768-point k-mesh for the density of states, spin-polarised): 4.7 min on 16 vCPUs (Intel Xeon)."]}}